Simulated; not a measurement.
{"material": "I4₁/amd Sn(110) on P4₂/nmc HfO₂(101)", "family": "metals on semiconductors and insulators", "design": {"substrate": "HfO2 P4_2/nmc", "film": "Sn", "fit": 1}, "method": "One abrupt interface between two stoichiometric slabs in vacuum, at 0 K, with the film strained to the substrate. Indices are on the axes of each space group's standard setting. Each crystal was relaxed beforehand in r²SCAN+rVV10 in VASP. The learned potential PET-MAD ranked its faces and endings, and with D3 chose the arrangement, and but for magnetic metals and some other magnets set the film's thinning and inner displacements and each slab's far face, which DFT holds as they are. r²SCAN+rVV10 in our DFT code (PAW, 480 eV, dipole correction) relaxed up to 6 Å on each side of the interface, and the same atoms of each slab alone, for up to three pairs of endings. The values are those of the pair with the highest work of separation less the cost of its two cuts, which is the potential's less what the bare slabs gain in DFT. Band edges are those of the unstrained bulk crystals in HSE06, plus any spin–orbit shift from r²SCAN in VASP, lined up by the atoms' potentials in each slab's middle, and followed to the interface along any field there.", "check_against_measurements": {"summary": "The barriers were compared with published measurements on 249 pairs, whatever face was measured and with a pair's two barriers related by its measured gap, and were 0.45 eV off for electrons and 0.53 for holes (root mean square), with the largest misses on wide gaps. Their differences between two substrates under one metal beat predicting none, though for electrons only narrowly without the gaps of over 5 eV, but those between two metals on one substrate didn't: they were 0.44 eV off against 0.38, though 70% of those measured at 0.2 eV or more had the right sign. The works were compared with those of 62 pairs, mostly from liquid drops on ceramics or glass and then raised by 28% (the median by which the solid metals' calculated surface energies exceed their liquids' measured surface tensions), and were 0.76 J/m² too high on average, most of all on nitrides, SiC and diamond, and their differences were worse than predicting none (1.04 against 0.54 J/m²). The dipole is unchecked. Where two metals' barriers were calculated to differ by 0.65 eV or more, the measured difference was typically a third of that, so a ranking of metals is the calculation's, and may not hold in real contacts. The 25 electron barriers that were calculated at 0.6 eV or less, with 1.5 eV or more for holes, were 0.5 eV too low on average. About a fifth of the library was added after this comparison: most of its magnets, ordered alloys and semimetals, every crystal of over 24 atoms, and those with Pr, Nd or a noble gas. Eleven electron barriers with those metals, seven of them Cr's, were then 0.77 eV off, or 0.43 without Cr on BN, which was 2.2 eV too low. Three more were stopped unfinished.", "properties": {"electron barrier": {"bar": "missed, with an error in a change of substrate of 0.63 eV, against a bar of 0.40 and 1.31 for predicting no change", "least_change_taken_as_resolved": "0.65 eV"}, "hole barrier": {"bar": "missed, with an error in a change of substrate of 0.80 eV, against a bar of 0.40 and 1.71 for predicting no change", "least_change_taken_as_resolved": "0.8 eV"}}, "failed": {"a barrier's change between two metals on one substrate": "an error of 0.44 eV, against a bar of 0.40 and 0.38 for predicting no change", "work of separation": "an error in a change of 1.04 J/m², against a bar of 0.45 and 0.54 for predicting no change"}}, "known_limit": "Against measurements of liquid metals on crystals with a gap, this method's works of separation did worse than predicting no change. They are those of ideal, clean faces, and can be many times the measured ones, above all on diamond, SiC and nitrides.", "warnings": ["Nothing tests how far the two crystals would react in time, or whether this interface could be grown. Other faces, endings or oxygen contents can give very different values."], "caution": "Some of these results are doubtful; see the notes after them.", "substrate": {"formula": "HfO2", "space_group": "P4_2/nmc", "lattice_lengths_A": [3.564, 3.564, 5.152], "face": "(101)", "cells_in_the_ending": 1, "outer_planes_before_relaxing": "O₂, Hf₂ at 0.9 Å, O₂ at 1.6 Å, O₂ at 3.1 Å", "on_the_relaxed_bare_face": "each element's outermost atom lies at a depth of 0.0 Å for O and 0.8 Å for Hf", "hse06_gap_eV": 6.3, "r2scan_rvv10_gap_without_spin_orbit_coupling_eV": 5.16, "spin_orbit_coupling_included": true, "bare_ionisation_energy_eV": 8.32, "bare_electron_affinity_eV": 2.02}, "film": {"formula": "Sn", "space_group": "I4_1/amd", "lattice_lengths_A": [5.836, 5.836, 3.185], "face": "(110)", "cells_in_the_ending": 1, "outer_planes_before_relaxing": "Sn, Sn at 2.1 Å", "note": "The lattice lengths are the unstrained crystal's, and the bare levels the strained film's.", "bare_work_function_eV": 4.57}, "fit": "5 cells of Sn(110) on 3 of HfO₂(101), with [1-13] along [10-1], in 67.0 Å² and 156 atoms; the film is strained by +4.2% and −2.2% in the plane and −0.3% along its normal", "values": {"electron_barrier_eV": 2.34, "hole_barrier_eV": 3.96, "work_of_separation_J_per_m2": 0.55, "shortest_distance_across_A": 2.21, "interface_dipole_eV": 0.2}, "standard_errors": {}, "definitions": {"electron_barrier_eV": "The substrate's conduction edge less the Fermi level.", "hole_barrier_eV": "The Fermi level less the substrate's valence edge.", "work_of_separation_J_per_m2": "The energy to part the interface into two relaxed slabs, with the film still strained.", "shortest_distance_across_A": "The shortest distance between an atom of the substrate and one of the film.", "interface_dipole_eV": "How far joining raises the film's levels against the substrate's, from where a common vacuum level puts them."}, "search": ["the learned potential PET-MAD, with D3's dispersion, relaxed 32 placings, and has a work of separation of 0.54 J/m² for this one", "HfO₂ ends, before relaxing and in one cell of its face, in O₂, Hf₂ at 0.9 Å, O₂ at 1.6 Å, O₂ at 3.1 Å", "Sn ends, before relaxing and in one cell of its face, in Sn, Sn at 2.1 Å"], "other_endings": [], "bonding": "shortest distance across 2.21 Å (Sn–O, the film's atom first); contacts within 1.17 times their covalent radii and 0.7 Å of both atoms' shortest: Sn–O 3.0 per nm² at 2.21–2.23 Å, Sn–Hf 3.0 per nm² at 3.07–3.36 Å", "structure": {"cell_A": [[0.0, 6.265, 0.0], [-10.693, 0.0, 0.0], [0.0, 0.0, 44.8]], "symbols": "O O Hf Hf O O O O Hf Hf O O O O Hf Hf O O O O Hf Hf O O O O Hf Hf O O O O Hf Hf O O O O Hf Hf O O O O Hf Hf O O O O Hf Hf O O O O Hf Hf O O O O Hf Hf O O O O Hf Hf O O O O Hf Hf O O O O Hf Hf O O O O Hf Hf O O O O Hf Hf O O O O Hf Hf O O O O Hf Hf O O O O Hf Hf O O O O Hf Hf O O O O Hf Hf O O Sn Sn Sn Sn Sn Sn Sn Sn Sn Sn Sn Sn Sn Sn Sn Sn Sn Sn Sn Sn Sn Sn Sn Sn Sn Sn Sn Sn Sn Sn", "substrate_atoms": 126, "positions_from_the_learned_potential_A": [[-5.36, 5.68, 6.55], [-7.13, 2.24, 6.76], [-7.12, 4.52, 7.48], [-5.35, 1.3, 7.39], [-5.34, 3.64, 8.07], [-7.13, 0.11, 8.31], [-5.35, 1.51, 9.46], [-7.13, 4.26, 9.72], [-7.13, 0.28, 10.36], [-5.35, 3.38, 10.31], [-5.35, 5.68, 10.94], [-7.13, 2.15, 11.21], [-5.35, 3.57, 12.4], [-7.13, 0.02, 12.68], [-7.13, 2.3, 13.27], [-5.35, 5.43, 13.27], [-5.35, 1.45, 13.86], [-7.13, 4.17, 14.15], [-5.35, 5.59, 15.33], [-7.13, 2.05, 15.61], [-7.13, 4.33, 16.2], [-5.35, 1.2, 16.2], [-5.35, 3.47, 16.79], [-7.13, 6.2, 17.08], [-5.35, 1.36, 18.26], [-7.13, 4.08, 18.54], [-7.13, 0.09, 19.14], [-5.35, 3.22, 19.14], [-5.35, 5.5, 19.73], [-7.13, 1.96, 20.01], [-5.3, 3.4, 21.23], [-7.14, 6.12, 21.53], [-7.15, 2.08, 22.06], [-5.33, 5.27, 22.08], [-5.34, 1.3, 22.72], [-7.15, 3.93, 22.95], [-5.54, 5.46, 24.16], [-7.13, 1.79, 24.51], [-7.15, 4.11, 24.99], [-5.23, 1.11, 24.9], [-5.33, 3.28, 25.58], [-7.47, 5.84, 26.09], [-1.8, 5.68, 6.55], [-3.56, 2.24, 6.76], [-3.55, 4.52, 7.48], [-1.79, 1.3, 7.39], [-1.78, 3.64, 8.07], [-3.57, 0.11, 8.31], [-1.79, 1.51, 9.46], [-3.56, 4.26, 9.72], [-3.56, 0.28, 10.36], [-1.78, 3.38, 10.31], [-1.78, 5.68, 10.94], [-3.56, 2.15, 11.21], [-1.78, 3.57, 12.4], [-3.56, 0.02, 12.68], [-3.56, 2.3, 13.27], [-1.78, 5.43, 13.27], [-1.78, 1.45, 13.86], [-3.56, 4.17, 14.15], [-1.78, 5.59, 15.33], [-3.56, 2.05, 15.61], [-3.56, 4.33, 16.2], [-1.78, 1.2, 16.2], [-1.78, 3.47, 16.79], [-3.56, 6.2, 17.08], [-1.78, 1.36, 18.26], [-3.56, 4.08, 18.54], [-3.56, 0.09, 19.14], [-1.78, 3.22, 19.14], [-1.78, 5.5, 19.73], [-3.56, 1.96, 20.01], [-1.84, 3.39, 21.22], [-3.56, 6.18, 21.52], [-3.55, 2.2, 22.03], [-1.79, 5.27, 22.09], [-1.77, 1.31, 22.73], [-3.56, 4.14, 22.98], [-1.56, 5.48, 24.15], [-3.55, 2.03, 24.3], [-3.57, 4.24, 25.03], [-1.88, 1.09, 24.96], [-1.81, 3.35, 25.6], [-3.57, 6.19, 25.69], [-8.93, 5.68, 6.55], [-10.69, 2.24, 6.76], [-10.68, 4.52, 7.48], [-8.92, 1.3, 7.39], [-8.91, 3.64, 8.07], [-0.01, 0.11, 8.31], [-8.91, 1.51, 9.46], [-10.69, 4.26, 9.72], [-10.69, 0.28, 10.36], [-8.91, 3.38, 10.31], [-8.91, 5.68, 10.94], [-10.69, 2.15, 11.21], [-8.91, 3.57, 12.4], [0.0, 0.02, 12.68], [0.0, 2.3, 13.27], [-8.91, 5.43, 13.27], [-8.91, 1.45, 13.86], [0.0, 4.17, 14.15], [-8.91, 5.59, 15.33], [0.0, 2.05, 15.61], [0.0, 4.33, 16.2], [-8.91, 1.2, 16.2], [-8.91, 3.47, 16.79], [0.0, 6.2, 17.08], [-8.91, 1.36, 18.26], [0.0, 4.08, 18.54], [0.0, 0.09, 19.14], [-8.91, 3.22, 19.14], [-8.91, 5.5, 19.73], [0.0, 1.96, 20.01], [-8.91, 3.33, 21.21], [-10.68, 6.11, 21.52], [-10.67, 2.07, 22.04], [-8.91, 5.19, 22.04], [-8.92, 1.27, 22.79], [-0.01, 3.9, 22.94], [-8.96, 5.33, 24.09], [-10.69, 1.8, 24.61], [-10.68, 4.07, 24.97], [-8.89, 0.88, 25.03], [-8.9, 3.2, 25.71], [-10.43, 5.81, 26.16], [-6.19, 2.28, 38.25], [-4.3, 3.53, 36.35], [-5.07, 1.36, 34.19], [-5.29, 5.07, 32.19], [-5.9, 2.86, 30.17], [-4.09, 4.15, 28.33], [-8.33, 4.79, 38.25], [-6.44, 6.04, 36.35], [-7.21, 3.86, 34.19], [-7.43, 1.33, 32.2], [-7.86, 5.39, 30.0], [-6.41, 0.5, 27.84], [-1.92, 3.53, 38.25], [-0.03, 4.79, 36.35], [-0.79, 2.61, 34.19], [-1.02, 0.05, 32.14], [-1.7, 4.02, 30.06], [-10.43, 5.44, 28.25], [-10.47, 1.03, 38.25], [-8.58, 2.28, 36.35], [-9.34, 0.1, 34.19], [-9.57, 3.85, 32.15], [-10.38, 1.65, 30.01], [-8.4, 2.87, 28.25], [-4.05, 6.04, 38.25], [-2.17, 1.03, 36.35], [-2.93, 5.12, 34.19], [-3.14, 2.56, 32.24], [-3.81, 0.37, 30.14], [-2.13, 1.61, 28.16]], "relaxed_positions_A": [[-5.36, 5.68, 6.55], [-7.13, 2.24, 6.76], [-7.12, 4.52, 7.48], [-5.35, 1.3, 7.39], [-5.34, 3.64, 8.07], [-7.13, 0.11, 8.31], [-5.35, 1.51, 9.46], [-7.13, 4.26, 9.72], [-7.13, 0.28, 10.36], [-5.35, 3.38, 10.31], [-5.35, 5.68, 10.94], [-7.13, 2.15, 11.21], [-5.35, 3.57, 12.4], [-7.13, 0.02, 12.68], [-7.13, 2.3, 13.27], [-5.35, 5.43, 13.27], [-5.35, 1.45, 13.86], [-7.13, 4.17, 14.15], [-5.35, 5.59, 15.33], [-7.13, 2.05, 15.61], [-7.13, 4.33, 16.2], [-5.35, 1.2, 16.2], [-5.35, 3.47, 16.79], [-7.13, 6.2, 17.08], [-5.35, 1.36, 18.26], [-7.13, 4.08, 18.54], [-7.13, 0.09, 19.14], [-5.35, 3.22, 19.14], [-5.35, 5.5, 19.73], [-7.13, 1.96, 20.01], [-5.35, 3.39, 21.22], [-7.11, 6.12, 21.53], [-7.1, 2.07, 22.08], [-5.33, 5.24, 22.13], [-5.28, 1.32, 22.74], [-7.17, 3.92, 22.98], [-5.55, 5.47, 24.2], [-7.09, 1.73, 24.52], [-7.16, 4.07, 25.0], [-5.13, 1.12, 24.9], [-5.28, 3.23, 25.49], [-7.61, 5.76, 26.1], [-1.8, 5.68, 6.55], [-3.56, 2.24, 6.76], [-3.55, 4.52, 7.48], [-1.79, 1.3, 7.39], [-1.78, 3.64, 8.07], [-3.57, 0.11, 8.31], [-1.79, 1.51, 9.46], [-3.56, 4.26, 9.72], [-3.56, 0.28, 10.36], [-1.78, 3.38, 10.31], [-1.78, 5.68, 10.94], [-3.56, 2.15, 11.21], [-1.78, 3.57, 12.4], [-3.56, 0.02, 12.68], [-3.56, 2.3, 13.27], [-1.78, 5.43, 13.27], [-1.78, 1.45, 13.86], [-3.56, 4.17, 14.15], [-1.78, 5.59, 15.33], [-3.56, 2.05, 15.61], [-3.56, 4.33, 16.2], [-1.78, 1.2, 16.2], [-1.78, 3.47, 16.79], [-3.56, 6.2, 17.08], [-1.78, 1.36, 18.26], [-3.56, 4.08, 18.54], [-3.56, 0.09, 19.14], [-1.78, 3.22, 19.14], [-1.78, 5.5, 19.73], [-3.56, 1.96, 20.01], [-1.87, 3.45, 21.19], [-3.61, 6.08, 21.46], [-3.49, 2.2, 22.05], [-1.79, 5.32, 22.09], [-1.77, 1.2, 22.36], [-3.59, 4.09, 23.03], [-1.66, 5.51, 24.17], [-3.34, 1.91, 24.31], [-3.5, 4.23, 25.07], [-1.77, 1.02, 25.3], [-1.73, 3.33, 25.67], [-3.56, 6.14, 25.78], [-8.93, 5.68, 6.55], [-10.69, 2.24, 6.76], [-10.68, 4.52, 7.48], [-8.92, 1.3, 7.39], [-8.91, 3.64, 8.07], [-0.01, 0.11, 8.31], [-8.91, 1.51, 9.46], [-10.69, 4.26, 9.72], [-10.69, 0.28, 10.36], [-8.91, 3.38, 10.31], [-8.91, 5.68, 10.94], [-10.69, 2.15, 11.21], [-8.91, 3.57, 12.4], [0.0, 0.02, 12.68], [0.0, 2.3, 13.27], [-8.91, 5.43, 13.27], [-8.91, 1.45, 13.86], [0.0, 4.17, 14.15], [-8.91, 5.59, 15.33], [0.0, 2.05, 15.61], [0.0, 4.33, 16.2], [-8.91, 1.2, 16.2], [-8.91, 3.47, 16.79], [0.0, 6.2, 17.08], [-8.91, 1.36, 18.26], [0.0, 4.08, 18.54], [0.0, 0.09, 19.14], [-8.91, 3.22, 19.14], [-8.91, 5.5, 19.73], [0.0, 1.96, 20.01], [-8.9, 3.34, 21.19], [-10.63, 6.07, 21.48], [-10.67, 2.05, 22.08], [-8.89, 5.19, 22.04], [-8.88, 1.28, 22.76], [-0.07, 3.92, 22.92], [-9.01, 5.36, 24.06], [-10.79, 1.7, 24.37], [-10.69, 4.15, 24.93], [-8.91, 0.93, 24.97], [-8.99, 3.14, 25.51], [-10.61, 5.96, 26.1], [-6.14, 2.0, 38.36], [-4.25, 3.25, 36.47], [-5.02, 1.07, 34.31], [-5.27, 4.79, 32.29], [-5.84, 2.65, 30.23], [-4.0, 4.05, 28.39], [-8.28, 4.5, 38.36], [-6.39, 5.76, 36.47], [-7.15, 3.58, 34.31], [-7.36, 0.99, 32.27], [-8.07, 5.3, 29.84], [-6.42, 0.34, 27.74], [-1.87, 3.25, 38.36], [0.02, 4.5, 36.47], [-0.74, 2.33, 34.31], [-0.93, -0.18, 32.26], [-1.73, 3.81, 30.26], [-10.7, 5.51, 28.28], [-10.42, 0.75, 38.36], [-8.53, 2.0, 36.47], [-9.29, -0.18, 34.31], [-9.46, 3.71, 32.3], [-10.32, 1.6, 30.21], [-8.21, 2.62, 28.45], [-4.0, 5.76, 38.36], [-2.12, 0.74, 36.47], [-2.88, 4.83, 34.31], [-3.09, 2.27, 32.38], [-3.97, 0.29, 30.17], [-2.11, 1.46, 28.32]], "largest_force_eV_per_A": 0.065}, "notes_on_the_results": {"warnings": ["In the joined cell, through much of the slab of Sn, some distances between neighbours have changed by about 0.3 Å beyond any strain, so it may no longer have the structure that is named."]}, "run_times": ["structure search with the learned potential PET-MAD and D3 (156 atoms): 384 s on 16 vCPUs (AMD EPYC).", "r²SCAN+rVV10 potentials and edges of a bulk crystal in our DFT code (6 atoms): 4 s on 16 vCPUs (AMD EPYC).", "HSE06 band edges of a bulk crystal in our DFT code (6 atoms): 7 s on 16 vCPUs (AMD EPYC).", "r²SCAN+rVV10 relaxation of a slab in our DFT code, 3 runs (30 to 156 atoms): 84 to 3,017 s each on 16 vCPUs (Intel Xeon).", "r²SCAN+rVV10 single point of a slab in our DFT code (156 atoms): 490 s on 60 vCPUs (Intel Xeon).", "r²SCAN+rVV10 single point of a slab in our DFT code, 2 runs (30 to 126 atoms): 46 to 234 s each on 16 vCPUs (AMD EPYC, Intel Xeon)."]}